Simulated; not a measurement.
{"series": "180° walls in a monolayer of SnS", "what_changes": "the strain along x (with y held)", "about": "These values are gathered from the members' own records, and the series may have further members that aren't given here. A pair of members is compared in the methods that have both. The methods disagree on it if two put it in opposite orders, each by more than any stated margin, and it's otherwise too close to tell if one is within that margin. Signs are counted likewise. A percentage is null where the mean size is within the margin. Agreement between methods doesn't show that they're right.", "quantities": [{"quantity": "the lower wall's energy in the wider stripes, in meV/Å", "methods_and_checks": ["Plane-wave PAW DFT in VASP, for free-standing layers with static nuclei, each in its method's own structure. Each layer's type of structure is assumed, and it may never have been made in that form. These walls weren't checked against measurements."], "members": [{"member": "−2% strain", "r²SCAN+rVV10": 45.0}, {"member": "0% strain", "note": "Its own record lists a doubt.", "r²SCAN+rVV10": 57.92}, {"member": "+2% strain", "note": "Its own record lists a doubt.", "r²SCAN+rVV10": 69.13, "PBEsol": 12.32}, {"member": "+4% strain", "r²SCAN+rVV10": 77.77, "PBEsol": 23.74, "LDA": 19.85}]}]}